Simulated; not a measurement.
{"material": "P-6m2 NbN(10-10) on Cmc2₁ Si₂N₂O(010)", "family": "metals on semiconductors and insulators", "design": {"substrate": "Si2N2O", "film": "NbN P-6m2", "fit": 1}, "method": "One abrupt interface between two stoichiometric slabs in vacuum, at 0 K, with the film strained to the substrate. Indices are on the axes of each space group's standard setting. Each crystal was relaxed beforehand in r²SCAN+rVV10 in VASP. The learned potential PET-MAD ranked its faces and endings, and with D3 chose the arrangement, and but for magnetic metals and some other magnets set the film's thinning and inner displacements and each slab's far face, which DFT holds as they are. r²SCAN+rVV10 in our DFT code (PAW, 480 eV, dipole correction) relaxed up to 6 Å on each side of the interface, and the same atoms of each slab alone, for up to three pairs of endings. The values are those of the pair with the highest work of separation less the cost of its two cuts, which is the potential's less what the bare slabs gain in DFT. Band edges are those of the unstrained bulk crystals in HSE06, plus any spin–orbit shift from r²SCAN in VASP, lined up by the atoms' potentials in each slab's middle, and followed to the interface along any field there.", "check_against_measurements": {"summary": "The barriers were compared with published measurements on 249 pairs, whatever face was measured and with a pair's two barriers related by its measured gap, and were 0.45 eV off for electrons and 0.53 for holes (root mean square), with the largest misses on wide gaps. Their differences between two substrates under one metal beat predicting none, though for electrons only narrowly without the gaps of over 5 eV, but those between two metals on one substrate didn't: they were 0.44 eV off against 0.38, though 70% of those measured at 0.2 eV or more had the right sign. The works were compared with those of 62 pairs, mostly from liquid drops on ceramics or glass and then raised by 28% (the median by which the solid metals' calculated surface energies exceed their liquids' measured surface tensions), and were 0.76 J/m² too high on average, most of all on nitrides, SiC and diamond, and their differences were worse than predicting none (1.04 against 0.54 J/m²). The dipole is unchecked. Where two metals' barriers were calculated to differ by 0.65 eV or more, the measured difference was typically a third of that, so a ranking of metals is the calculation's, and may not hold in real contacts. The 25 electron barriers that were calculated at 0.6 eV or less, with 1.5 eV or more for holes, were 0.5 eV too low on average. About a fifth of the library was added after this comparison: most of its magnets, ordered alloys and semimetals, every crystal of over 24 atoms, and those with Pr, Nd or a noble gas. Eleven electron barriers with those metals, seven of them Cr's, were then 0.77 eV off, or 0.43 without Cr on BN, which was 2.2 eV too low. Three more were stopped unfinished.", "properties": {"electron barrier": {"bar": "missed, with an error in a change of substrate of 0.63 eV, against a bar of 0.40 and 1.31 for predicting no change", "least_change_taken_as_resolved": "0.65 eV"}, "hole barrier": {"bar": "missed, with an error in a change of substrate of 0.80 eV, against a bar of 0.40 and 1.71 for predicting no change", "least_change_taken_as_resolved": "0.8 eV"}}, "failed": {"a barrier's change between two metals on one substrate": "an error of 0.44 eV, against a bar of 0.40 and 0.38 for predicting no change", "work of separation": "an error in a change of 1.04 J/m², against a bar of 0.45 and 0.54 for predicting no change"}}, "warnings": ["Nothing tests how far the two crystals would react in time, or whether this interface could be grown. Other faces, endings or oxygen contents can give very different values."], "caution": "Some of these results are doubtful; see the notes after them.", "substrate": {"formula": "Si2N2O", "space_group": "Cmc2_1", "lattice_lengths_A": [8.874, 5.489, 4.849], "face": "(010)", "cells_in_the_ending": 1, "outer_planes_before_relaxing": "Si₂N₂, O at 0.5 Å, O at 0.9 Å, Si₂N₂ at 1.3 Å", "on_the_relaxed_bare_face": "each element's outermost atom lies at a depth of 0.0 Å for N, 0.0 Å for O and 0.4 Å for Si", "hse06_gap_eV": 6.65, "r2scan_rvv10_gap_without_spin_orbit_coupling_eV": 5.54, "spin_orbit_coupling_included": false, "bare_ionisation_energy_eV": 7.92, "bare_electron_affinity_eV": 1.27}, "film": {"formula": "NbN", "space_group": "P-6m2", "lattice_lengths_A": [2.948, 2.948, 2.873], "face": "(10-10)", "cells_in_the_ending": 1, "outer_planes_before_relaxing": "N, Nb at 0.9 Å, N at 2.6 Å", "on_the_relaxed_bare_face": "each element's outermost atom lies at a depth of 0.0 Å for N and 0.6 Å for Nb", "note": "The lattice lengths are the unstrained crystal's, and the bare levels the strained film's.", "bare_work_function_eV": 5.48}, "fit": "10 cells of NbN(10-10) on 2 of Si₂N₂O(010), with [1-21-9] along [100], in 86.1 Å² and 240 atoms; the film is strained by +4.4% and −2.6% in the plane and −0.5% along its normal", "values": {"electron_barrier_eV": 4.9, "hole_barrier_eV": 1.75, "work_of_separation_J_per_m2": 1.28, "shortest_distance_across_A": 1.79, "interface_dipole_eV": -0.69}, "standard_errors": {}, "definitions": {"electron_barrier_eV": "The substrate's conduction edge less the Fermi level.", "hole_barrier_eV": "The Fermi level less the substrate's valence edge.", "work_of_separation_J_per_m2": "The energy to part the interface into two relaxed slabs, with the film still strained.", "shortest_distance_across_A": "The shortest distance between an atom of the substrate and one of the film.", "interface_dipole_eV": "How far joining raises the film's levels against the substrate's, from where a common vacuum level puts them."}, "search": ["the learned potential PET-MAD, with D3's dispersion, relaxed 32 placings of 2 pairs of endings, and has a work of separation of 1.43 J/m² for this one", "Si₂N₂O ends, before relaxing and in one cell of its face, in Si₂N₂, O at 0.5 Å, O at 0.9 Å, Si₂N₂ at 1.3 Å", "NbN ends, before relaxing and in one cell of its face, in N, Nb at 0.9 Å, N at 2.6 Å"], "other_endings": ["in the same DFT with Si₂N₂O ending in O, Si₂N₂ at 0.4 Å, Si₂N₂ at 1.9 Å, O at 2.3 Å, which ranks 0.09 J/m² behind: electron barrier 3.97 eV, hole barrier 2.68 eV, dipole +0.74 eV and work of separation 1.40 J/m², with a bare ionisation energy of 7.41 eV for Si₂N₂O and N–N nearest across (its joined cell's furthest atom, of O, moved 0.90 Å)"], "bonding": "shortest distance across 1.79 Å (N–Si, the film's atom first); contacts within 1.17 times their covalent radii and 0.7 Å of both atoms' shortest: N–Si 4.6 per nm² at 1.79–1.87 Å, Nb–N 4.6 per nm² at 2.13–2.30 Å", "structure": {"cell_A": [[0.0, 8.874, 0.0], [-9.698, 0.0, 0.0], [0.0, 0.0, 44.8]], "symbols": "N N Si Si O O Si Si N N N N Si Si O O Si Si N N N N Si Si O O Si Si N N N N Si Si O O Si Si N N N N Si Si O O Si Si N N N N Si Si O O Si Si N N N N Si Si O O Si Si N N N N Si Si O O Si Si N N N N Si Si O O Si Si N N N N Si Si O O Si Si N N N N Si Si O O Si Si N N N N Si Si O O Si Si N N N N Si Si O O Si Si N N N N Si Si O O Si Si N N Nb N Nb N Nb N Nb N Nb N Nb N Nb N Nb N Nb N Nb N Nb N Nb N Nb N Nb N Nb N Nb N Nb N Nb N Nb N Nb N Nb N Nb N Nb N Nb N Nb N Nb N Nb N Nb N Nb N Nb N Nb N Nb N Nb N Nb N Nb N Nb N Nb N Nb N Nb N Nb N Nb N Nb N Nb N Nb N Nb N Nb N Nb N Nb N Nb N Nb N", "substrate_atoms": 140, "positions_from_the_learned_potential_A": [[-1.7, 6.3, 7.26], [-1.7, 2.57, 7.26], [-0.2, 5.89, 7.62], [-0.2, 2.98, 7.62], [-4.43, 4.44, 7.24], [-2.32, 0.0, 8.15], [-2.41, 7.27, 8.42], [-2.41, 1.61, 8.42], [-4.08, 6.82, 8.64], [-4.08, 2.06, 8.64], [-1.68, 1.9, 10.01], [-1.68, 6.98, 10.01], [-0.0, 1.57, 10.14], [-0.0, 7.3, 10.13], [-4.54, 8.87, 10.38], [-2.18, 4.44, 10.88], [-2.42, 2.86, 11.22], [-2.42, 6.02, 11.22], [-4.1, 2.5, 11.38], [-4.1, 6.38, 11.38], [-1.68, 6.37, 12.74], [-1.68, 2.51, 12.74], [-0.0, 6.0, 12.89], [-0.0, 2.87, 12.89], [-4.59, 4.44, 13.23], [-2.17, 0.0, 13.63], [-2.43, 7.31, 13.97], [-2.43, 1.57, 13.97], [-4.1, 6.94, 14.12], [-4.1, 1.93, 14.12], [-1.68, 1.93, 15.48], [-1.68, 6.94, 15.48], [-0.0, 1.57, 15.63], [-0.0, 7.31, 15.63], [-4.59, 0.0, 15.97], [-2.17, 4.44, 16.37], [-2.43, 2.87, 16.72], [-2.43, 6.0, 16.72], [-4.1, 2.51, 16.86], [-4.1, 6.37, 16.86], [-1.68, 6.37, 18.23], [-1.68, 2.51, 18.23], [-0.0, 6.0, 18.38], [-0.0, 2.87, 18.38], [-4.59, 4.44, 18.72], [-2.17, 0.0, 19.12], [-2.43, 7.31, 19.46], [-2.43, 1.57, 19.46], [-4.1, 6.94, 19.61], [-4.1, 1.93, 19.61], [-1.68, 1.92, 20.99], [-1.66, 6.87, 20.94], [-0.01, 1.56, 21.13], [-9.7, 7.28, 21.13], [-4.68, 0.02, 21.35], [-2.26, 4.38, 22.01], [-2.41, 2.77, 22.31], [-2.43, 5.99, 22.21], [-4.07, 2.35, 22.34], [-4.03, 6.59, 22.39], [-1.57, 6.38, 23.63], [-1.71, 2.29, 23.89], [-9.63, 5.99, 23.87], [-0.0, 2.72, 24.01], [-4.83, 4.52, 23.49], [-2.63, 8.68, 24.68], [-2.4, 7.06, 24.92], [-2.86, 1.41, 24.99], [-3.83, 6.21, 25.14], [-4.27, 2.36, 25.04], [-6.55, 6.3, 7.26], [-6.55, 2.57, 7.26], [-5.05, 5.89, 7.62], [-5.05, 2.98, 7.62], [-9.28, 4.44, 7.24], [-7.17, 0.0, 8.15], [-7.26, 7.27, 8.42], [-7.26, 1.61, 8.42], [-8.93, 6.82, 8.64], [-8.93, 2.06, 8.64], [-6.53, 1.9, 10.01], [-6.53, 6.98, 10.01], [-4.85, 1.57, 10.14], [-4.85, 7.3, 10.13], [-9.39, 8.87, 10.38], [-7.03, 4.44, 10.88], [-7.27, 2.86, 11.22], [-7.27, 6.02, 11.22], [-8.95, 2.5, 11.38], [-8.95, 6.38, 11.38], [-6.52, 6.37, 12.74], [-6.52, 2.51, 12.74], [-4.85, 6.0, 12.89], [-4.85, 2.87, 12.89], [-9.44, 4.44, 13.23], [-7.02, 0.0, 13.63], [-7.27, 7.31, 13.97], [-7.27, 1.57, 13.97], [-8.95, 6.94, 14.12], [-8.95, 1.93, 14.12], [-6.52, 1.93, 15.48], [-6.52, 6.94, 15.48], [-4.85, 1.57, 15.63], [-4.85, 7.31, 15.63], [-9.44, 0.0, 15.97], [-7.02, 4.44, 16.37], [-7.27, 2.87, 16.72], [-7.27, 6.0, 16.72], [-8.95, 2.51, 16.86], [-8.95, 6.37, 16.86], [-6.52, 6.37, 18.23], [-6.52, 2.51, 18.23], [-4.85, 6.0, 18.38], [-4.85, 2.87, 18.38], [-9.44, 4.44, 18.72], [-7.02, 0.0, 19.12], [-7.27, 7.31, 19.46], [-7.27, 1.57, 19.46], [-8.95, 6.94, 19.61], [-8.95, 1.93, 19.61], [-6.55, 1.99, 20.96], [-6.51, 6.95, 20.98], [-4.89, 1.58, 21.09], [-4.85, 7.33, 21.11], [-9.46, 8.86, 21.44], [-7.1, 4.5, 21.8], [-7.38, 2.95, 22.15], [-7.25, 6.05, 22.25], [-9.03, 2.53, 22.37], [-8.92, 6.35, 22.34], [-6.53, 6.5, 23.81], [-6.59, 2.67, 23.62], [-4.85, 6.06, 23.83], [-4.94, 2.97, 23.66], [-9.51, 4.38, 24.27], [-6.69, 0.16, 24.29], [-7.39, 7.66, 24.83], [-7.15, 1.65, 24.83], [-9.01, 7.18, 24.95], [-8.8, 1.69, 25.03], [-7.44, 3.91, 37.56], [-6.47, 2.13, 36.75], [-5.99, 3.46, 35.06], [-5.02, 1.69, 34.2], [-7.45, 3.91, 32.51], [-6.47, 2.13, 31.66], [-5.96, 3.44, 29.95], [-5.02, 1.69, 29.04], [-4.44, 3.01, 27.11], [-6.6, 2.04, 26.49], [-0.65, 4.8, 37.56], [-9.38, 3.02, 36.75], [-8.9, 4.35, 35.06], [-7.93, 2.58, 34.2], [-0.66, 4.79, 32.51], [-9.38, 3.02, 31.66], [-8.9, 4.35, 29.97], [-7.91, 2.57, 29.11], [-7.44, 3.91, 27.41], [-9.43, 3.15, 26.97], [-3.56, 5.68, 37.56], [-2.59, 3.9, 36.75], [-2.11, 5.24, 35.06], [-1.14, 3.46, 34.2], [-3.57, 5.68, 32.51], [-2.59, 3.91, 31.66], [-2.13, 5.25, 29.97], [-1.15, 3.5, 29.21], [-0.7, 4.8, 27.4], [-2.52, 3.9, 26.78], [-8.41, 1.25, 37.56], [-7.44, 8.34, 36.75], [-6.96, 0.8, 35.06], [-5.99, 7.9, 34.2], [-8.42, 1.24, 32.51], [-7.44, 8.34, 31.66], [-6.97, 0.8, 29.94], [-6.02, 7.91, 29.15], [-5.53, 0.33, 27.4], [-7.33, 8.16, 26.6], [-1.62, 2.13, 37.56], [-0.65, 0.36, 36.75], [-0.17, 1.69, 35.06], [-8.9, 8.79, 34.2], [-1.63, 2.13, 32.51], [-0.65, 0.36, 31.66], [-0.13, 1.68, 29.97], [-8.88, 8.78, 29.07], [-8.56, 1.28, 27.25], [-0.73, 0.39, 26.82], [-4.53, 3.02, 37.56], [-3.56, 1.24, 36.75], [-3.08, 2.57, 35.06], [-2.11, 0.8, 34.2], [-4.54, 3.02, 32.51], [-3.56, 1.24, 31.66], [-3.1, 2.59, 29.96], [-2.08, 0.81, 29.21], [-1.56, 2.17, 27.53], [-3.26, 1.22, 26.79], [-6.47, 6.57, 37.56], [-5.5, 4.79, 36.75], [-5.02, 6.12, 35.06], [-4.05, 4.35, 34.2], [-6.48, 6.57, 32.51], [-5.5, 4.79, 31.66], [-5.0, 6.11, 29.96], [-4.05, 4.35, 29.12], [-3.66, 5.69, 27.2], [-5.56, 4.76, 26.77], [-9.38, 7.46, 37.56], [-8.41, 5.68, 36.75], [-7.93, 7.01, 35.06], [-6.96, 5.24, 34.2], [-9.39, 7.45, 32.51], [-8.41, 5.68, 31.66], [-7.95, 7.01, 29.94], [-6.94, 5.21, 29.17], [-6.43, 6.49, 27.49], [-8.34, 5.57, 26.9], [-2.59, 8.35, 37.56], [-1.62, 6.57, 36.75], [-1.14, 7.9, 35.06], [-0.17, 6.12, 34.2], [-2.6, 8.34, 32.51], [-1.62, 6.57, 31.66], [-1.11, 7.89, 29.97], [-0.2, 6.13, 29.1], [-9.36, 7.43, 27.1], [-1.68, 6.67, 26.51], [-5.5, 0.36, 37.56], [-4.53, 7.45, 36.75], [-4.05, 8.79, 35.06], [-3.08, 7.01, 34.2], [-5.51, 0.36, 32.51], [-4.53, 7.46, 31.66], [-4.06, 8.8, 29.97], [-3.07, 7.01, 29.14], [-2.52, 8.35, 27.53], [-4.57, 7.61, 26.96]], "relaxed_positions_A": [[-1.7, 6.3, 7.26], [-1.7, 2.57, 7.26], [-0.2, 5.89, 7.62], [-0.2, 2.98, 7.62], [-4.43, 4.44, 7.24], [-2.32, 0.0, 8.15], [-2.41, 7.27, 8.42], [-2.41, 1.61, 8.42], [-4.08, 6.82, 8.64], [-4.08, 2.06, 8.64], [-1.68, 1.9, 10.01], [-1.68, 6.98, 10.01], [-0.0, 1.57, 10.14], [-0.0, 7.3, 10.13], [-4.54, 8.87, 10.38], [-2.18, 4.44, 10.88], [-2.42, 2.86, 11.22], [-2.42, 6.02, 11.22], [-4.1, 2.5, 11.38], [-4.1, 6.38, 11.38], [-1.68, 6.37, 12.74], [-1.68, 2.51, 12.74], [-0.0, 6.0, 12.89], [-0.0, 2.87, 12.89], [-4.59, 4.44, 13.23], [-2.17, 0.0, 13.63], [-2.43, 7.31, 13.97], [-2.43, 1.57, 13.97], [-4.1, 6.94, 14.12], [-4.1, 1.93, 14.12], [-1.68, 1.93, 15.48], [-1.68, 6.94, 15.48], [-0.0, 1.57, 15.63], [-0.0, 7.31, 15.63], [-4.59, 0.0, 15.97], [-2.17, 4.44, 16.37], [-2.43, 2.87, 16.72], [-2.43, 6.0, 16.72], [-4.1, 2.51, 16.86], [-4.1, 6.37, 16.86], [-1.68, 6.37, 18.23], [-1.68, 2.51, 18.23], [-0.0, 6.0, 18.38], [-0.0, 2.87, 18.38], [-4.59, 4.44, 18.72], [-2.17, 0.0, 19.12], [-2.43, 7.31, 19.46], [-2.43, 1.57, 19.46], [-4.1, 6.94, 19.61], [-4.1, 1.93, 19.61], [-1.68, 1.91, 21.0], [-1.66, 6.88, 20.95], [-0.01, 1.55, 21.13], [-9.69, 7.28, 21.13], [-4.65, 0.03, 21.39], [-2.25, 4.37, 22.0], [-2.42, 2.77, 22.3], [-2.42, 5.98, 22.2], [-4.07, 2.36, 22.35], [-4.03, 6.59, 22.4], [-1.57, 6.36, 23.63], [-1.72, 2.28, 23.89], [-9.63, 5.99, 23.87], [-0.01, 2.73, 24.0], [-4.8, 4.53, 23.54], [-2.63, 8.66, 24.76], [-2.38, 7.04, 24.92], [-2.88, 1.41, 24.97], [-3.83, 6.22, 25.16], [-4.28, 2.35, 25.06], [-6.55, 6.3, 7.26], [-6.55, 2.57, 7.26], [-5.05, 5.89, 7.62], [-5.05, 2.98, 7.62], [-9.28, 4.44, 7.24], [-7.17, 0.0, 8.15], [-7.26, 7.27, 8.42], [-7.26, 1.61, 8.42], [-8.93, 6.82, 8.64], [-8.93, 2.06, 8.64], [-6.53, 1.9, 10.01], [-6.53, 6.98, 10.01], [-4.85, 1.57, 10.14], [-4.85, 7.3, 10.13], [-9.39, 8.87, 10.38], [-7.03, 4.44, 10.88], [-7.27, 2.86, 11.22], [-7.27, 6.02, 11.22], [-8.95, 2.5, 11.38], [-8.95, 6.38, 11.38], [-6.52, 6.37, 12.74], [-6.52, 2.51, 12.74], [-4.85, 6.0, 12.89], [-4.85, 2.87, 12.89], [-9.44, 4.44, 13.23], [-7.02, 0.0, 13.63], [-7.27, 7.31, 13.97], [-7.27, 1.57, 13.97], [-8.95, 6.94, 14.12], [-8.95, 1.93, 14.12], [-6.52, 1.93, 15.48], [-6.52, 6.94, 15.48], [-4.85, 1.57, 15.63], [-4.85, 7.31, 15.63], [-9.44, 0.0, 15.97], [-7.02, 4.44, 16.37], [-7.27, 2.87, 16.72], [-7.27, 6.0, 16.72], [-8.95, 2.51, 16.86], [-8.95, 6.37, 16.86], [-6.52, 6.37, 18.23], [-6.52, 2.51, 18.23], [-4.85, 6.0, 18.38], [-4.85, 2.87, 18.38], [-9.44, 4.44, 18.72], [-7.02, 0.0, 19.12], [-7.27, 7.31, 19.46], [-7.27, 1.57, 19.46], [-8.95, 6.94, 19.61], [-8.95, 1.93, 19.61], [-6.55, 1.98, 20.97], [-6.51, 6.97, 20.99], [-4.88, 1.58, 21.09], [-4.84, 7.34, 21.11], [-9.44, 8.86, 21.47], [-7.08, 4.51, 21.79], [-7.37, 2.95, 22.15], [-7.25, 6.06, 22.24], [-9.03, 2.53, 22.38], [-8.92, 6.35, 22.35], [-6.53, 6.51, 23.82], [-6.6, 2.71, 23.63], [-4.85, 6.07, 23.84], [-4.94, 2.98, 23.68], [-9.53, 4.38, 24.31], [-6.74, 0.19, 24.29], [-7.42, 7.68, 24.8], [-7.14, 1.69, 24.83], [-9.03, 7.16, 24.98], [-8.8, 1.76, 25.08], [-7.42, 3.89, 37.56], [-6.45, 2.11, 36.75], [-5.97, 3.45, 35.06], [-5.0, 1.67, 34.21], [-7.42, 3.89, 32.51], [-6.45, 2.11, 31.67], [-5.93, 3.43, 29.96], [-4.98, 1.69, 29.04], [-4.43, 2.99, 27.17], [-6.58, 2.03, 26.5], [-0.63, 4.78, 37.56], [-9.36, 3.0, 36.75], [-8.88, 4.33, 35.06], [-7.91, 2.56, 34.21], [-0.63, 4.78, 32.51], [-9.36, 3.0, 31.67], [-8.88, 4.34, 29.98], [-7.88, 2.55, 29.12], [-7.41, 3.89, 27.41], [-9.43, 3.08, 27.04], [-3.54, 5.67, 37.56], [-2.57, 3.89, 36.75], [-2.09, 5.22, 35.06], [-1.12, 3.45, 34.21], [-3.54, 5.66, 32.51], [-2.57, 3.89, 31.67], [-2.1, 5.23, 29.97], [-1.13, 3.47, 29.24], [-0.65, 4.77, 27.39], [-2.51, 3.89, 26.87], [-8.39, 1.23, 37.56], [-7.42, 8.33, 36.75], [-6.94, 0.78, 35.06], [-5.97, 7.88, 34.21], [-8.39, 1.23, 32.51], [-7.42, 8.33, 31.67], [-6.95, 0.78, 29.96], [-6.0, 7.89, 29.16], [-5.52, 0.33, 27.42], [-7.33, 8.16, 26.61], [-1.6, 2.12, 37.56], [-0.63, 0.34, 36.75], [-0.15, 1.67, 35.06], [-8.88, 8.77, 34.21], [-1.6, 2.11, 32.51], [-0.63, 0.34, 31.67], [-0.12, 1.65, 29.99], [-8.85, 8.76, 29.08], [-8.5, 1.24, 27.29], [-0.68, 0.38, 26.88], [-4.51, 3.0, 37.56], [-3.54, 1.23, 36.75], [-3.06, 2.56, 35.06], [-2.09, 0.78, 34.21], [-4.51, 3.0, 32.51], [-3.54, 1.23, 31.67], [-3.08, 2.57, 29.98], [-2.08, 0.78, 29.21], [-1.54, 2.14, 27.55], [-3.23, 1.23, 26.79], [-6.45, 6.55, 37.56], [-5.48, 4.78, 36.75], [-5.0, 6.11, 35.06], [-4.03, 4.33, 34.21], [-6.45, 6.55, 32.51], [-5.48, 4.78, 31.67], [-4.98, 6.1, 29.97], [-4.03, 4.34, 29.14], [-3.65, 5.68, 27.22], [-5.53, 4.76, 26.82], [-9.36, 7.44, 37.56], [-8.39, 5.66, 36.75], [-7.91, 7.0, 35.06], [-6.94, 5.22, 34.21], [-9.36, 7.44, 32.51], [-8.39, 5.66, 31.67], [-7.93, 7.0, 29.96], [-6.92, 5.19, 29.19], [-6.43, 6.49, 27.49], [-8.31, 5.54, 26.91], [-2.57, 8.33, 37.56], [-1.6, 6.55, 36.75], [-1.12, 7.88, 35.06], [-0.15, 6.11, 34.21], [-2.57, 8.33, 32.51], [-1.6, 6.55, 31.67], [-1.1, 7.87, 29.97], [-0.16, 6.11, 29.08], [-9.34, 7.41, 27.16], [-1.65, 6.66, 26.53], [-5.48, 0.34, 37.56], [-4.51, 7.44, 36.75], [-4.03, 8.77, 35.06], [-3.06, 7.0, 34.21], [-5.48, 0.34, 32.51], [-4.51, 7.44, 31.67], [-4.04, 8.78, 29.98], [-3.04, 7.0, 29.13], [-2.5, 8.34, 27.5], [-4.56, 7.6, 26.97]], "largest_force_eV_per_A": 0.072}, "notes_on_the_results": {"known_limit": "Against measurements of liquid metals on crystals with a gap, this method's works of separation did worse than predicting no change. They are those of ideal, clean faces, and can be many times the measured ones, above all on diamond, SiC and nitrides. "}, "run_times": ["structure search with the learned potential PET-MAD and D3 (240 atoms): 705 s on 16 vCPUs (AMD EPYC).", "r²SCAN+rVV10 potentials and edges of a bulk crystal in our DFT code (10 atoms): 12 s on 16 vCPUs (AMD EPYC).", "HSE06 band edges of a bulk crystal in our DFT code (10 atoms): 7 s on 16 vCPUs (AMD EPYC).", "r²SCAN+rVV10 relaxation of a slab in our DFT code, 5 runs (100 to 240 atoms): 87 to 1,889 s each on 16 vCPUs (Intel Xeon).", "r²SCAN+rVV10 single point of a slab in our DFT code, 2 runs (240 atoms): 308 to 523 s each on 60 vCPUs (Intel Xeon).", "r²SCAN+rVV10 single point of a slab in our DFT code, 3 runs (100 to 140 atoms): 73 to 118 s each on 16 vCPUs (AMD EPYC, Intel Xeon)."]}